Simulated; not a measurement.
{"formula": "FrIrO3", "space_group": "P6_3/mmc", "property": "plasma frequency and Fermi velocity", "method": {"name": "r²SCAN", "program": "The DFT code and BoltzTraP2 26.3.1", "known_error": "In our tests on 28 metals, its plasma frequencies missed the measured ones by 13% in the median and were mostly too high, most of all in the magnets Fe and FeSn, at 1.7 and 2.6 times the measured."}, "notes": ["BoltzTraP2 interpolated the bands from 240 irreducible k-points. The sums over the Fermi surface are at 300 K, without spin–orbit coupling. The plasma frequency is Drude's, unscreened. All electrons are taken to have one mean free path λ, which isn't calculated. Correlations that make electrons heavier are left out.", "The remaining notes are on the crystal's structure and ground state.", "Nearly all the compounds of Fr from which the hull is built are copies of like elements' compounds, so a missing competing phase is likelier than usual."], "caution": "Some of these results are doubtful; see the notes after them.", "structure": {"cell": {"a": 6.533, "c": 5.125}, "sites": [["Fr", "2c", "1/3", "2/3", 0.25], ["Ir", "2a", 0, 0, 0], ["O", "6h", 0.8673, 0.7346, 0.25]], "relaxed_in": "r²SCAN", "starting_structure": "a guess, made by putting other elements into another crystal's structure, with its cell estimated from like compounds, by learned potentials and a fit to DFT's volumes"}, "values": {"plasma_frequency_eV": 2.62, "rms_fermi_velocity_1e5_m_per_s": 3.26, "resistivity_times_mean_free_path_1e-16_ohm_m2": 23.6, "lowest_plasma_frequency_eV": 0.41, "highest_plasma_frequency_eV": 4.51, "resistivity_times_mean_free_path_along_best_axis_1e-16_ohm_m2": 8.03, "resistivity_times_mean_free_path_along_worst_axis_1e-16_ohm_m2": 839}, "ground_state": {"method": "r²SCAN", "program": "dft", "energy_above_hull_meV_per_atom": 0, "magnetic_order": "none"}, "notes_on_the_results": {"notes": ["The plasma frequency is 0.41 eV in the ab plane and 4.51 along c, with a root mean square of 2.62. On their own k-mesh, these sums have 0.47 states per eV and atom at the Fermi level.", "The resistivity times λ is 839 × 10⁻¹⁶ Ω m² in the ab plane and 8.03 along c, with a harmonic mean of 23.6.", "Its free electrons move almost only along one direction. Such a metal often opens a gap by a Peierls distortion, which needs a larger cell or less symmetry than the relaxation allows."]}, "run_times": {"this_property": ["r²SCAN single point with band energies (10 atoms, 288 k-points, bands at 40 k-points): 29 s on 4 vCPUs (Intel Xeon).", "r²SCAN single point with band energies, 4 runs (10 atoms, 288 k-points): from 6 s (bands at 98 k-points) to 17 s (bands at 320 k-points) on 16 vCPUs, summing to 39 s.", "BoltzTraP2, band interpolation and Boltzmann transport, 3 runs (10 atoms): from 2 s (3 bands, 40 irreducible k-points) to 3 s (5 bands, 98 irreducible k-points) on 4 vCPUs (AMD EPYC), summing to 7 s.", "Together these used 13 vCPU-minutes."]}}